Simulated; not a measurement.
{"film": "amorphous Ga₂O₃", "defect": "one added O", "series": "Added O atoms in amorphous Ga₂O₃, from site to site", "method": "Plane-wave PAW DFT in our DFT code, at the one k-point (¼, ¼, ¼) and at the film's own fixed lattice. r²SCAN found the structures, with the middle of a smooth cutoff at 330 eV in the searches and then at 540 eV. HSE06, DD-PBE0 and HISS are single points at those structures, at 510 eV. DD-PBE0 has 1/ε∞ = 0.307 of exact exchange, by the film's calculated ε∞, and HISS is a double range-separated hybrid. An even number of electrons was relaxed without spin, and then tested for a lower magnetic state in r²SCAN, but in the hybrids only at a peroxide's saddles with a narrow gap. \"HSE06, relaxed\" is no single point, but has each structure converged again in HSE06. At each charge DFT relaxed starting structures about the site. Where a first round of those gave a form of the wanted sort, with an even number of electrons, a learned potential proposed more. The lowest form of that sort was taken, which needn't be the lowest in the cell. Where hops were searched, it then settled, step by step, into any lower minimum that it reaches with its charge kept, either over less than 0.2 eV or, if that minimum is no hop away, by a way no higher than its lowest hop. The film wasn't annealed about it. At −2 the added O is an oxide ion like the rest, and is taken to be the one that is left over when all O are matched to the perfect film's sites by the least movement. At 0 two O are bonded, as a peroxide. The first starts lay within about 3.5 Å of the chosen O, and were followed wherever they relaxed to. The charge −1, which has one hole within 4.2 Å of the added O, was searched from their forms. A single hole counts as trapped if two atoms have at least 0.45 of its spin in r²SCAN, by Hirshfeld's moments. r²SCAN tends to spread a hole, and to distort the film too little about it. It may find none where a hybrid would, and the hybrids' single points may bind one too weakly. That, or a missed form, would make the correlation energy U too low. So a hole was also relaxed in HSE06 directly, with the metals pushed back from one O near the defect, and the spin set there. It began from r²SCAN's lowest minimum, or from the form with no hole, and r²SCAN's starts may include its result. In \"HSE06, relaxed\", levels and comparisons between sites take the lower of the two forms, unless that hole went over 4.2 Å away. Where it's over 0.1 eV the lower, those comparisons leave out the other methods' values that involve this charge, as a film's means always do. They leave out those values in every method where HSE06's hole didn't stay at the defect, and r²SCAN's lies over 0.2 eV above one that spread or went elsewhere. A hop moves the defect by over 1.5 Å, or changes which anions are bonded to each other. It keeps its charge all the way, and in r²SCAN has a barrier back of at least 0.15 eV. Ways on which the charge leaves for a band weren't aimed at, and don't count. An oxide ion often moves by pushing on the next, so any O within 3 Å of it may make that move. But where the spare's own place moves no more than 1.5 Å, it's called a rearrangement, and isn't ranked among the ion's hops. A peroxide's paths were searched without spin, so a lower one on which its two holes part would be missed. A hop's barrier is r²SCAN's highest saddle over the start, with no zero-point energy or correction for images. Where it has several, those within 0.1 eV of that one were tested too, and some lower ones, as where its prefactor is large. So was every saddle at which a peroxide's bond is over 1.6 Å long, or shared with a third O, as the hybrids raise those. Its rate adds the waiting time over any of them that lengthens the wait by a quarter or more in some method. An untested one may still be the slowest. A rate is along that one way, and counts no time in any minimum but the start. A hop's end may fall further. A single hop may be undone, so these aren't the activation energies of diffusion. Climbing-image nudged elastic bands (NEBs) ran towards the likeliest neighbouring minima. A saddle was sought at each hump, and any that converged was relaxed down both sides, until saddles, or NEBs with no hump, joined the two ends, or a few rounds had run. The lowest hops found are given, with each sort of end in turn. Rates are from harmonic transition-state theory with quantum modes and no thermal expansion, times Skodje and Truhlar's tunnelling factor for a parabolic barrier. A prefactor is one saddle's rate divided by exp(−barrier/kT), so it includes the zero-point energy, which the barrier leaves out. Every method's rate has r²SCAN's prefactor, in which any other mode within 15 cm⁻¹ of zero counts as 15. The modes are the whole cell's, at the lower cutoff. Structures and charges are r²SCAN's. A way that was still unjoined after a few rounds of NEBs was dropped, unless those put it under every joined hop, in which case more were run. In, Ga and Zn count as bonded to O, F or N within 2.65, 2.35 and 2.5 Å, and to Cl within 0.35 more. Two anions are bonded within 2.1 Å, or 2.3 with Cl. A metal's count of O leaves out an added O₂. Its bond to O is broken or made if it passes that length by 0.15 Å on both sides.", "film's_making": "The film is modelled by 8 cubic, periodic and stoichiometric cells of 180 atoms, with no surface and no hydrogen of their own. A learned potential cooled each from a melt, at 10 K/ps from 1,900 to 700 K, at no pressure. r²SCAN relaxed the cells to zero pressure, though a cube keeps a shear stress of about 1 GPa, and aged them: it put a vacancy (neutral, and +2) or a proton at each O, or a hydride beside each metal atom, relaxed, undid that and relaxed again, and kept any form that was over 0.04 eV lower with no O–O or metal–metal bond. A wider search can still find lower ones. A sputtered or ALD film isn't made so, and its structure may differ.", "known_errors": "At 14 sites of seven such defects in two compositions, r²SCAN's search was repeated with about twice the starts and paths. Two, of F and Cl in an O's place, found lower starts and hadn't ended. Of the others' 14 lowest barriers, eight stayed within 0.05 eV, and six fell, by 3 to 23%, so a lower hop is often missed. Converged again in cells four times as large, in r²SCAN at the lower cutoff, 13 barriers moved by 0.06 eV (root mean square; 4% of their mean), and one of them by about 20%. Another, which moves 26 atoms, didn't converge there. At the same structures, 94 r²SCAN barriers, none of them O₂'s, differed in VASP by 0.05 eV (root mean square; 4% of their mean), and the oxide ion's by 9%. Against the RPA at the same structures, 131 barriers of F, Cl, N₂ and the oxide ion differed by 8% in r²SCAN, 4% in HSE06, 5% in DD-PBE0 and 14% in HISS (root mean squares, over their mean of 1.3 eV). But 31 of a peroxide were on average 5% under the RPA's in r²SCAN, and 28% over it in HSE06, 33% in DD-PBE0 and 55% in HISS. These defects' prefactors weren't tested, and nor was the harmonic approximation.", "lab_check": "We know of no measured barrier or rate that is surely this defect's, so these values are unchecked.", "cell": {"atoms": "Ga72 O108", "side_Å": 12.95, "film's_density_g/cm³": 5.26}, "site": "cell 1, site 108, an O that was chosen at random, apart from its cell's others", "charges": [{"charge": "−2", "start": {"it_is": "an oxide ion", "its_anions": [{"atom": "O", "its_metals_(and_how_many_O_each_has)": "Ga at 1.82 Å (4 O), Ga at 1.91 Å (5 O), Ga at 2.05 Å (6 O)", "Bader_charge_e": -1.31}]}, "other_charges'_lowest_forms,_with_electrons_at_the_conduction_edge": {"0": {"away_Å": 7.2, "over_this_start,_with_that_move_but_no_barrier_eV": {"r²SCAN": 2.7, "HSE06": 3.23, "DD-PBE0": 4.34, "HISS": 4.11, "HSE06, relaxed": 3.26}}, "−1": {"away_Å": 0.2, "over_this_start,_with_that_move_but_no_barrier_eV": {"r²SCAN": 1.57, "HSE06": 1.95, "DD-PBE0": 2.5, "HISS": 2.42, "HSE06, relaxed": 1.97}}}, "search": "64 relaxations at neighbouring places, 35 NEBs and 37 saddles, some of which may be the same", "hops": [{"hop": "the spare oxide ion moves on", "the_spare's_place_moves,_whichever_O_takes_it,_by_Å": 3.5, "saddles_on_the_way": 4, "film's_change": {"furthest_move": "Ga by 1.58 Å", "move_over_0.5_Å": "4 Ga and 14 O", "bonds_broken": "8 Ga–O", "bonds_made": "10 Ga–O"}, "saddle": {"its_unstable_mode_moves_most": "Ga", "moving_O's_metals": "Ga at 1.78 Å (3 O), Ga at 1.91 Å (5 O), Ga at 1.95 Å (5 O)", "atoms_within_3.5_Å_of_the_moving_O_xyz": "O 0.00 0.00 0.00; Ga -1.64 0.60 -0.35; Ga 0.95 0.40 1.61; Ga 1.61 -0.43 -1.01; O 2.29 -0.58 0.81; O 1.13 2.24 1.26; O 0.61 -0.76 -2.64; O 2.01 1.36 -1.52; O -0.06 -0.35 2.94; O -2.11 0.44 -2.13; O -2.88 0.95 0.90; O -3.11 -1.24 -0.45; Ga 1.83 2.83 -0.37; Ga -0.76 0.25 -3.39", "imaginary_wavenumber_cm⁻¹": 107}, "end": {"it_is": "an oxide ion", "its_anions": [{"atom": "O", "its_metals_(and_how_many_O_each_has)": "Ga at 1.91 Å (6 O), Ga at 1.95 Å (5 O), Ga at 1.95 Å (6 O)", "Bader_charge_e": -1.32}]}, "end_over_the_start_eV": {"r²SCAN": 0.66, "HSE06": 0.8, "DD-PBE0": 0.87, "HISS": 0.95, "HSE06, relaxed": 0.8}, "barrier_eV": {"r²SCAN": 0.85, "HSE06": 0.97, "DD-PBE0": 1.04, "HISS": 1.11, "HSE06, relaxed": 0.97}, "barrier's_range_across_methods": {"eV": 0.26, "percent_of_their_mean": 27}, "repeats": [{"method": "Exact exchange with RPA correlation in our DFT code, on r²SCAN's orbitals, with a screening cutoff of 200 eV and at the same k-point and structures. The program warns of so coarse a mesh, but in one InGaZnO₄ cell a 2×2×2 one moved a level and two barriers of vacancies or H by under 0.01 eV (about 1% of a barrier).", "barrier_eV": 0.95}], "zero-point_change_eV": -0.08, "rates": {"100 °C": {"prefactor_THz": 73.0, "log10_of_the_rate_per_second": {"r²SCAN": 2.4, "HSE06": 0.8, "DD-PBE0": -0.2, "HISS": -1.2, "HSE06, relaxed": 0.8}, "range_in_decades": 3.5}, "250 °C": {"prefactor_THz": 52.0, "log10_of_the_rate_per_second": {"r²SCAN": 5.5, "HSE06": 4.4, "DD-PBE0": 3.7, "HISS": 3.0, "HSE06, relaxed": 4.4}, "range_in_decades": 2.5}, "400 °C": {"prefactor_THz": 45.0, "log10_of_the_rate_per_second": {"r²SCAN": 7.3, "HSE06": 6.4, "DD-PBE0": 5.9, "HISS": 5.3, "HSE06, relaxed": 6.4}, "range_in_decades": 2.0}}, "notes": ["Much of the cell rearranges on the way, so its barrier and prefactor may depend strongly on the cell's size."]}, {"hop": "the spare oxide ion moves on", "the_spare's_place_moves,_whichever_O_takes_it,_by_Å": 3.84, "saddles_on_the_way": 3, "film's_change": {"furthest_move": "O by 1.60 Å", "move_over_0.5_Å": "16 O and 4 Ga", "bonds_broken": "8 Ga–O", "bonds_made": "10 Ga–O"}, "saddle": {"its_unstable_mode_moves_most": "Ga", "moving_O's_metals": "Ga at 1.86 Å (5 O), Ga at 1.98 Å (6 O), Ga at 2.12 Å (5 O)", "atoms_within_3.5_Å_of_the_moving_O_xyz": "O 0.00 0.00 0.00; Ga -1.06 0.77 -1.32; Ga -1.52 -0.74 1.03; Ga 0.96 -1.88 0.11; O -0.02 -1.92 1.60; O -2.19 -0.83 -0.94; Ga 0.24 1.74 1.82; O -0.90 0.42 2.38; O 2.57 -1.10 -0.14; O -0.08 2.84 0.38; O 0.19 2.03 -2.22; O -0.59 -0.20 -2.95; O 0.45 -2.78 -1.46; O -2.47 1.93 -0.48; Ga 1.18 2.90 -0.95; O 2.64 1.95 -0.24", "imaginary_wavenumber_cm⁻¹": 61}, "end": {"it_is": "an oxide ion", "its_anions": [{"atom": "O", "its_metals_(and_how_many_O_each_has)": "Ga at 1.85 Å (5 O), Ga at 1.97 Å (5 O), Ga at 2.19 Å (6 O)", "Bader_charge_e": -1.32}]}, "end_over_the_start_eV": {"r²SCAN": 1.45, "HSE06": 1.46, "DD-PBE0": 1.44, "HISS": 1.35, "HSE06, relaxed": 1.46}, "barrier_eV": {"r²SCAN": 1.62, "HSE06": 1.62, "DD-PBE0": 1.61, "HISS": 1.54, "HSE06, relaxed": 1.63}, "barrier's_range_across_methods": {"eV": 0.09, "percent_of_their_mean": 5}, "zero-point_change_eV": 0.03, "rates": {"100 °C": {"prefactor_THz": 1.6, "log10_of_the_rate_per_second": {"r²SCAN": -9.6, "HSE06": -9.7, "DD-PBE0": -9.5, "HISS": -8.6, "HSE06, relaxed": -9.8}, "range_in_decades": 1.2}, "250 °C": {"prefactor_THz": 2.0, "log10_of_the_rate_per_second": {"r²SCAN": -3.3, "HSE06": -3.3, "DD-PBE0": -3.2, "HISS": -2.6, "HSE06, relaxed": -3.4}, "range_in_decades": 0.8}, "400 °C": {"prefactor_THz": 2.3, "log10_of_the_rate_per_second": {"r²SCAN": 0.3, "HSE06": 0.2, "DD-PBE0": 0.3, "HISS": 0.8, "HSE06, relaxed": 0.2}, "range_in_decades": 0.6}}, "notes": ["Much of the cell rearranges on the way, so its barrier and prefactor may depend strongly on the cell's size."]}], "barriers_of_the_other_hops_that_were_found,_in_r²SCAN_at_the_lower_cutoff_eV": [2.12], "notes": ["While its hops were searched, it settled 0.64 eV under the first search's lowest form, in r²SCAN, and they start from there."]}, {"charge": "0", "start": {"it_is": "a peroxide ion", "bonds": ["O–O at 1.498 Å"], "its_anions": [{"atom": "O", "its_metals_(and_how_many_O_each_has)": "Ga at 1.93 Å (4 O), Ga at 1.95 Å (4 O)", "Bader_charge_e": -0.78}, {"atom": "O", "its_metals_(and_how_many_O_each_has)": "Ga at 1.93 Å (5 O)", "Bader_charge_e": -0.63}]}, "other_charges'_lowest_forms,_with_electrons_at_the_conduction_edge": {"−1": {"away_Å": 7.2, "over_this_start,_with_that_move_but_no_barrier_eV": {"r²SCAN": -1.13, "HSE06": -1.28, "DD-PBE0": -1.84, "HISS": -1.69, "HSE06, relaxed": -1.29}}, "−2": {"away_Å": 7.2, "over_this_start,_with_that_move_but_no_barrier_eV": {"r²SCAN": -2.7, "HSE06": -3.23, "DD-PBE0": -4.34, "HISS": -4.11, "HSE06, relaxed": -3.26}}}, "search": "36 relaxations at neighbouring places, 19 NEBs and 19 saddles, some of which may be the same", "hops": [{"hop": "the O–O bond passes to another pair of O", "saddles_on_the_way": 1, "film's_change": {"furthest_move": "O by 0.70 Å", "move_over_0.5_Å": "1 O", "bonds_made": "1 Ga–O"}, "saddle": {"its_unstable_mode_moves_most": "O", "bonds": ["O–O at 1.797 Å"], "its_anions": [{"atom": "O", "its_metals_(and_how_many_O_each_has)": "Ga at 1.99 Å (4 O), Ga at 1.99 Å (5 O), Ga at 2.09 Å (6 O)", "Bader_charge_e": -0.98}, {"atom": "O", "its_metals_(and_how_many_O_each_has)": "Ga at 2.09 Å (5 O)", "Bader_charge_e": -0.61}], "moving_O's_metals": "Ga at 2.09 Å (5 O)", "atoms_within_3.5_Å_of_the_moving_O_xyz": "O 0.00 0.00 0.00; O 1.60 -0.38 -0.73; Ga -1.68 0.45 -1.16; O -1.24 0.37 1.67; Ga 0.47 0.13 2.34; Ga 1.79 -1.89 0.55; Ga 2.40 1.41 -0.02; O 0.77 -1.65 2.13; O 0.91 2.50 -0.88; O 2.05 0.87 1.76; O -1.13 -0.79 -2.49; Ga -1.59 2.17 1.28; O -1.92 2.26 -0.51; O -2.99 -0.43 -0.07; O 0.54 -3.22 -0.02; O 0.04 2.93 1.72", "imaginary_wavenumber_cm⁻¹": 315}, "end": {"it_is": "a peroxide ion", "bonds": ["O–O at 1.524 Å"], "its_anions": [{"atom": "O", "its_metals_(and_how_many_O_each_has)": "Ga at 2.05 Å (5 O), Ga at 2.07 Å (4 O), Ga at 2.19 Å (6 O)", "Bader_charge_e": -0.81}, {"atom": "O", "its_metals_(and_how_many_O_each_has)": "Ga at 2.11 Å (5 O)", "Bader_charge_e": -0.63}]}, "end_over_the_start_eV": {"r²SCAN": 0.93, "HSE06": 1.03, "DD-PBE0": 1.08, "HISS": 1.16, "HSE06, relaxed": 1.03}, "barrier_eV": {"r²SCAN": 1.13, "HSE06": 1.49, "DD-PBE0": 1.62, "HISS": 1.81, "HSE06, relaxed": 1.51}, "barrier's_range_across_methods": {"eV": 0.67, "percent_of_their_mean": 45}, "repeats": [{"method": "Exact exchange with RPA correlation in our DFT code, on r²SCAN's orbitals, with a screening cutoff of 200 eV and at the same k-point and structures. The program warns of so coarse a mesh, but in one InGaZnO₄ cell a 2×2×2 one moved a level and two barriers of vacancies or H by under 0.01 eV (about 1% of a barrier).", "barrier_eV": 1.23}], "zero-point_change_eV": -0.06, "rates": {"100 °C": {"prefactor_THz": 47.0, "log10_of_the_rate_per_second": {"r²SCAN": -1.6, "HSE06": -6.5, "DD-PBE0": -8.2, "HISS": -10.8, "HSE06, relaxed": -6.7}, "range_in_decades": 9.1}, "250 °C": {"prefactor_THz": 35.0, "log10_of_the_rate_per_second": {"r²SCAN": 2.6, "HSE06": -0.8, "DD-PBE0": -2.0, "HISS": -3.9, "HSE06, relaxed": -1.0}, "range_in_decades": 6.5}, "400 °C": {"prefactor_THz": 31.0, "log10_of_the_rate_per_second": {"r²SCAN": 5.0, "HSE06": 2.3, "DD-PBE0": 1.4, "HISS": -0.1, "HSE06, relaxed": 2.2}, "range_in_decades": 5.1}}}], "barriers_of_the_other_hops_that_were_found,_in_r²SCAN_at_the_lower_cutoff_eV": [1.17, 1.56, 1.84, 1.97, 2.15, 2.16, 2.33], "notes": ["In r²SCAN, HSE06, DD-PBE0, HISS and relaxed HSE06, another charge's lowest form lies under the top of every hop that was found, so it may sooner change its charge in a film that has free electrons. Doing so in place may take more."]}], "note_on_the_runs": "A run of rough relaxations has up to four, with the time of all and the steps of the longest.", "run_times": ["rough r²SCAN relaxations of a search, in our DFT code, 27 runs (181 atoms): 322 to 2,856 s each on 4 vCPUs (AMD EPYC, AMD EPYC 9755, Intel Xeon).", "rough r²SCAN bands, with their saddles and descents, in our DFT code, 54 runs (181 atoms): 272 to 4,136 s each on 4 vCPUs (AMD EPYC, AMD EPYC 9755, Intel Xeon).", "r²SCAN saddle search and single point, in our DFT code, 3 runs (181 atoms): 247 to 426 s each on 8 vCPUs (AMD EPYC, AMD EPYC 9755, Intel Xeon).", "single points in HSE06, DD-PBE0, HISS, with the search for lower states, in our DFT code, 6 runs (181 atoms): 36 to 44 s each on one H100.", "HSE06 saddle search and single point, in our DFT code, 3 runs (181 atoms): 27 to 30 s each on one H100.", "r²SCAN relaxation and single point, in our DFT code, 3 runs (181 atoms): 191 to 628 s each on 8 vCPUs (AMD EPYC, AMD EPYC 9755, Intel Xeon).", "HSE06 relaxation and single point, in our DFT code, 3 runs (181 atoms): 22 to 28 s each on one H100.", "the whole cell's rough r²SCAN force constants, by finite differences, in our DFT code, 6 runs (181 atoms): 174 to 233 s each on one H100.", "single point with r²SCAN, then the RPA, in our DFT code, 4 runs (181 atoms): 88 to 102 s each on one H100.", "single points in r²SCAN, HSE06, DD-PBE0, HISS, with the search for lower states, in our DFT code, 2 runs (181 atoms): 38 to 47 s each on one H100."]}